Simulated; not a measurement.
{"subject": "Diffusion of H as an interstitial along the coincidence interface of C54 TiSi2(001) with two sheets of graphene", "series": ["Interstitials diffusing along the coincidence interface of C54 TiSi2(001) with two sheets of graphene, in which the moving element changes", "Diffusion of H as an interstitial along interfaces of TiSi2 (C54), in which the liner or cap changes"], "method": "Plane-wave PAW r²SCAN+rVV10, at a cutoff of 510 eV, with no spin–orbit coupling, zero-point energy, tunnelling or entropy. The periodic cell has 111 sites and one defect, 8.2 Å from its images. Its size is fixed, as are the atoms at its second interface, 16.0 Å away through the TiSi2 and 6.6 Å on the other side. The sheets were kept from sliding as a whole. The perfect crystal's cell has 96 sites, and meshes that are about as dense. A learned potential proposed the defect's forms and the hops between them, some of several atoms at once, from 4.5 Å into the TiSi2, where heights are negative, to 1.0 Å beyond the interface. The guest wasn't tried on the sites of the C or inside that, where it may lie lower. An optimiser of ours then relaxed on r²SCAN+rVV10's forces the forms that might be lowest, and the forms and saddles of the lowest routes, aiming at 0.03 eV/Å, on 6 k-points and with a Gaussian smearing of 0.25 eV. Those runs had no spin. Hops in which atoms pass from site to site in a ring round the cell, or that take an antisite about half its width from the rest of the defect, were left out. Each relaxed hop was traced from end to end, in steps that move no atom by more than about 0.7 Å, so a short one may have no points but its ends and its top. No frequencies were calculated. Each energy is a single point on 41 k-points, with a search for lower electronic states, extrapolated from a smearing of 0.15 eV. There the program solves a few k-points and interpolates to the rest, and the search's trials take a coarser mesh. The other methods are such single points on r²SCAN+rVV10's deciding structures, on 41 k-points, scaled to their own volume of TiSi2: rev-vdW-DF2 (480 eV, lengths × 1.0059) and RPBE+D4 (480 eV, lengths × 0.9936). Lengths, charges and moments are r²SCAN+rVV10's. A route is a chain of hops that carries H on without end, at least partly along the named direction, and its migration barrier is its highest point over that defect's lowest form. Each migration barrier counts from the lowest state in its own cell, so where the interface binds the mover it can have a higher one than the crystal and still carry more.", "known_errors": "In random cases without a gap, a second search, twice as hard and on another potential, changed the easiest direction's value by 0.03 eV on average (2% of the mean value), and by over 0.1 eV in 4 of 32, and the other direction's by 0.02 eV on average (1% of the mean value), and by over 0.1 eV in 3 of 32. In tests, mostly of metals' grain boundaries, a new search in a cell of about twice the area changed the easiest direction's value by 0.15 eV on average (8% of the mean value), and by over 0.1 eV in 7 of 12, and the other direction's by 0.13 eV on average (6% of the mean value), and by over 0.1 eV in 3 of 11. One ordered boundary or interface at 0 K isn't a real one, which is more disordered and has many routes.", "lab_check": "This sort missed its lab check, of activation energies along wires' interfaces. Differences between liners or caps were off by 0.39 eV, or 128% of their measured size. Real liners and caps are often amorphous, and ours are crystals.", "clean_interface": {"method": "r²SCAN+rVV10", "surface_cells_of_wire_and_partner": [1, 4], "angle_between_their_shortest_lattice_vectors_deg": 0.1, "wire_strain_percent": 0, "partner_principal_strains_percent": [-2.8, -3.4], "wire_thickness_A": 16.0, "partner_thickness_A": 6.6, "wire_atoms_in_a_full_layer": 9, "wire_atoms_added_at_the_interface": 0, "wires_outer_layers": [{"atoms": 1, "spacing_from_the_partners_first_layer_A": 2.15}, {"atoms": 8, "spacing_from_the_partners_first_layer_A": 3.26}], "pairs_across_the_interface": {"Si-C": {"shortest_A": 3.19}, "Ti-C": {"shortest_A": 2.44, "within_2.83_A": {"pairs_per_nm2": 10.2, "mean_A": 2.48}}}, "work_of_parting_one_layer_within_the_wire_J_m2": 3.76, "found_by": "learned potentials' searches over translations and the number of the wire's formula units, with the lowest forms relaxed in r²SCAN+rVV10. The orientation and termination were chosen, and the interface was kept sharp.", "antisites": "The clean interface already has Si on a site of the crystal's Ti (2.0 Å from the plane). Sites here are named by their atoms in the clean cell. So a guest or vacancy in such an atom's place is really on the other sublattice, and its binding includes that antisite's removal, while the other element in its place restores the crystal's order."}, "in_the_perfect_crystal": [{"defect": "H as an interstitial", "searched": {"PET-MAD": {"starts": 29, "forms": 3, "paths": 108}, "r²SCAN+rVV10": {"forms": 1, "paths": 2, "further_tops_looked_at": 12}}, "forms": [{"form": "A", "H": {"neighbours_A": {"Si": [1.78, 1.82], "Ti": [1.82, 1.84]}, "next_atom_beyond_those_A": 2.46, "Voronoi_volume_A3": 8.0, "Bader_charge_e": -0.68}, "over_the_lowest_form_eV": {"r²SCAN+rVV10": 0.0}}], "main_hops": [{"hop": 1, "between_forms": ["A", "A"], "atoms_that_move_A": [["H", 1.82]], "H_at_the_top": {"neighbours_A": {"Si": [1.63], "Ti": [1.76, 1.77]}, "next_atom_beyond_those_A": 2.22, "Voronoi_volume_A3": 8.3, "Bader_charge_e": -0.74}, "top_over_its_two_ends_eV": {"r²SCAN+rVV10": [0.2, 0.2]}, "top_over_the_lowest_form_eV": {"r²SCAN+rVV10": 0.2}}, {"hop": 2, "between_forms": ["A", "A"], "atoms_that_move_A": [["H", 2.91]], "H_at_the_top": {"neighbours_A": {"Si": [1.66, 1.66], "Ti": [1.79]}, "next_atom_beyond_those_A": 2.38, "Voronoi_volume_A3": 8.5, "Bader_charge_e": -0.87}, "top_over_its_two_ends_eV": {"r²SCAN+rVV10": [0.4, 0.4]}, "top_over_the_lowest_form_eV": {"r²SCAN+rVV10": 0.4}}], "lowest_route_in_any_direction": {"hops_in_a_repeat": 4, "repeat_A": 4.75, "highest_hop": 2, "migration_barrier_eV": {"r²SCAN+rVV10": 0.4, "rev-vdW-DF2": 0.41, "RPBE+D4": 0.45}}}], "at_the_interface": [{"defect": "H as an interstitial", "searched": {"PET-MAD": {"starts": 205, "forms": 50, "paths": 345}, "r²SCAN+rVV10": {"forms": 7, "paths": 7, "further_tops_looked_at": 23}}, "forms": [{"form": "A", "H": {"height_A": -0.78, "neighbours_A": {"Si": [1.56]}, "next_atom_beyond_those_A": 2.01, "Voronoi_volume_A3": 14.2, "Bader_charge_e": -0.7}, "over_the_lowest_form_eV": {"r²SCAN+rVV10": 0.0}}, {"form": "B", "H": {"height_A": -0.55, "neighbours_A": {"Si": [1.6], "Ti": [1.96]}, "next_atom_beyond_those_A": 2.41, "Voronoi_volume_A3": 13.3, "Bader_charge_e": -0.68}, "over_the_lowest_form_eV": {"r²SCAN+rVV10": 0.26}}, {"form": "C", "H": {"height_A": -0.96, "neighbours_A": {"Si": [1.68, 1.95], "Ti": [1.91]}, "next_atom_beyond_those_A": 2.72, "Voronoi_volume_A3": 11.8, "Bader_charge_e": -0.63}, "over_the_lowest_form_eV": {"r²SCAN+rVV10": 0.29}}, {"form": "D", "H": {"height_A": -0.99, "neighbours_A": {"Si": [1.76, 1.79], "Ti": [1.93]}, "next_atom_beyond_those_A": 2.74, "Voronoi_volume_A3": 11.5, "Bader_charge_e": -0.61}, "over_the_lowest_form_eV": {"r²SCAN+rVV10": 0.35}}, {"form": "E", "H": {"height_A": -0.58, "neighbours_A": {"Si": [1.69, 1.99], "Ti": [1.83]}, "next_atom_beyond_those_A": 2.38, "Voronoi_volume_A3": 11.0, "Bader_charge_e": -0.66}, "over_the_lowest_form_eV": {"r²SCAN+rVV10": 0.36}}, {"form": "F", "H": {"height_A": -0.82, "neighbours_A": {"Si": [1.62], "Ti": [1.94, 1.96]}, "next_atom_beyond_those_A": 2.46, "Voronoi_volume_A3": 10.7, "Bader_charge_e": -0.76}, "over_the_lowest_form_eV": {"r²SCAN+rVV10": 0.36}}], "main_hops": [{"hop": 1, "between_forms": ["D", "F"], "atoms_that_move_A": [["H", 2.96]], "H_at_the_top": {"height_A": -0.57, "neighbours_A": {"Si": [1.61], "Ti": [1.85]}, "next_atom_beyond_those_A": 2.45, "Voronoi_volume_A3": 10.8, "Bader_charge_e": -0.71}, "top_over_its_two_ends_eV": {"r²SCAN+rVV10": [0.15, 0.13]}, "top_over_the_lowest_form_eV": {"r²SCAN+rVV10": 0.5}}, {"hop": 2, "between_forms": ["E", "B"], "atoms_that_move_A": [["H", 3.17]], "H_at_the_top": {"height_A": -0.7, "neighbours_A": {"Si": [1.77, 1.92], "Ti": [1.79]}, "next_atom_beyond_those_A": 2.43, "Voronoi_volume_A3": 11.2, "Bader_charge_e": -0.62}, "top_over_its_two_ends_eV": {"r²SCAN+rVV10": [0.34, 0.44]}, "top_over_the_lowest_form_eV": {"r²SCAN+rVV10": 0.7}}, {"hop": 3, "between_forms": ["B", "C"], "atoms_that_move_A": [["H", 2.82]], "H_at_the_top": {"height_A": -0.42, "neighbours_A": {"Si": [1.5]}, "next_atom_beyond_those_A": 2.24, "Voronoi_volume_A3": 13.5, "Bader_charge_e": -0.68}, "top_over_its_two_ends_eV": {"r²SCAN+rVV10": [0.5, 0.46]}, "top_over_the_lowest_form_eV": {"r²SCAN+rVV10": 0.75}}, {"hop": 4, "between_forms": ["A", "D"], "atoms_that_move_A": [["H", 2.58]], "H_at_the_top": {"height_A": -0.5, "neighbours_A": {"Si": [1.48]}, "next_atom_beyond_those_A": 2.33, "Voronoi_volume_A3": 13.9, "Bader_charge_e": -0.66}, "top_over_its_two_ends_eV": {"r²SCAN+rVV10": [0.82, 0.47]}, "top_over_the_lowest_form_eV": {"r²SCAN+rVV10": 0.82}}], "lowest_route_along_[110]": {"hops_in_a_repeat": 7, "repeat_A": {"[110]": 7.14, "the normal to [110]": 4.13}, "highest_hop": 4, "migration_barrier_eV": {"r²SCAN+rVV10": 0.82, "rev-vdW-DF2": 0.76, "RPBE+D4": 0.83}}, "lowest_route_along_the_normal_to_[110]": {"hops_in_a_repeat": 7, "repeat_A": {"[110]": 7.14, "the normal to [110]": 4.13}, "highest_hop": 4, "migration_barrier_eV": {"r²SCAN+rVV10": 0.82, "rev-vdW-DF2": 0.76, "RPBE+D4": 0.83}}}], "result": {"in the perfect crystal": {"migration_barrier_eV": {"r²SCAN+rVV10": 0.4, "rev-vdW-DF2": 0.41, "RPBE+D4": 0.45}}, "along [110]": {"migration_barrier_eV": {"r²SCAN+rVV10": 0.82, "rev-vdW-DF2": 0.76, "RPBE+D4": 0.83}}, "along the normal to [110]": {"migration_barrier_eV": {"r²SCAN+rVV10": 0.82, "rev-vdW-DF2": 0.76, "RPBE+D4": 0.83}}, "segregation_energy_eV_negative_if_bound": {"r²SCAN+rVV10": -0.75, "rev-vdW-DF2": -0.68, "RPBE+D4": -0.62}, "easiest_top_over_the_lowest_state_in_the_perfect_crystal_eV": {"r²SCAN+rVV10": 0.07, "rev-vdW-DF2": 0.08, "RPBE+D4": 0.21}, "easiest_direction_less_the_perfect_crystal_eV": {"r²SCAN+rVV10": 0.42, "rev-vdW-DF2": 0.35, "RPBE+D4": 0.38}, "agreement": "The methods agree on the sign. In r²SCAN+rVV10, rev-vdW-DF2 and RPBE+D4 the migration barrier is higher along the interface. They span 0.07 eV, or 17% of the largest.", "with_the_segregation_energy_counted": {"about": "That difference plus the segregation energy is the change in the activation energy of the flux that this defect carries, while it's dilute and in equilibrium with the perfect crystal. A strongly bound one soon fills its sites, and then gains less. Another defect may carry more.", "easiest_direction_less_the_perfect_crystal_eV": {"r²SCAN+rVV10": -0.33, "rev-vdW-DF2": -0.33, "RPBE+D4": -0.24}, "agreement": "The methods agree on the sign. In r²SCAN+rVV10, rev-vdW-DF2 and RPBE+D4 that flux has a lower activation energy along the interface. They span 0.09 eV, or 27% of the largest."}, "log10_rates": {"about": "The common logarithm of (kT/h) exp(−E/kT), per second, with that migration barrier as E. The prefactor is assumed, and entropies and correlation are left out, so it may be off by a few powers of ten. It's for a defect that is already there.", "at_100_C": {"easiest direction": {"r²SCAN+rVV10": 1.8, "rev-vdW-DF2": 2.6, "RPBE+D4": 1.7, "spread": 0.9}, "perfect crystal": {"r²SCAN+rVV10": 7.5, "rev-vdW-DF2": 7.4, "RPBE+D4": 6.8, "spread": 0.7}}, "at_400_C": {"easiest direction": {"r²SCAN+rVV10": 7.0, "rev-vdW-DF2": 7.5, "RPBE+D4": 6.9, "spread": 0.6}, "perfect crystal": {"r²SCAN+rVV10": 10.2, "rev-vdW-DF2": 10.1, "RPBE+D4": 9.8, "spread": 0.4}}}}, "structures": {"of": "H as an interstitial, at the interface, relaxed in r²SCAN+rVV10", "cell_A": [[7.103, 4.1253, 0.0], [-7.1453, 4.1253, 0.0], [0.7723, -0.3913, 22.6461]], "interface_at_z_A": 11.32, "symbols": "Ti Si Si Ti Si Si Ti Si Si C C C C C C C C C C C C C C C C C C C C C C C C Ti Si Si Ti Si Si Ti Si Si Ti Si Si Ti Si Si Ti Si Si Ti Si Si Ti Si Si Ti Si Si Ti Si Si Ti Si Si Ti Si Si Ti Si Si Ti Si Si Ti Si Si Ti Si Si Ti Si Si Ti Si Si C C C C C C C C C C C C C C C C C C C C C C C C H", "lowest_form_A": [[5.09, 2.51, 19.55], [-1.91, 3.84, 19.6], [0.21, 5.31, 19.6], [2.7, 6.63, 19.55], [2.84, 3.84, 19.6], [4.98, 5.29, 19.6], [0.35, 2.51, 19.55], [7.57, 3.85, 19.59], [2.6, 1.17, 19.6], [5.11, 3.87, 16.16], [3.92, 3.18, 16.2], [3.93, 1.81, 16.22], [2.75, 1.12, 16.25], [2.74, 3.87, 16.24], [1.55, 3.18, 16.24], [1.56, 1.81, 16.23], [0.37, 1.12, 16.19], [7.48, 3.87, 16.18], [6.3, 3.18, 16.14], [1.54, 5.94, 16.24], [0.35, 5.25, 16.19], [0.36, 3.87, 16.21], [-0.83, 3.18, 16.19], [-0.82, 1.81, 16.18], [5.1, 5.25, 16.18], [-0.84, 5.93, 16.16], [-2.02, 5.25, 16.19], [-2.02, 3.87, 16.21], [-3.2, 3.18, 16.25], [3.91, 5.93, 16.24], [2.73, 5.25, 16.25], [-4.39, 3.87, 16.27], [1.53, 7.31, 16.24], [-3.22, 4.57, 21.66], [-0.86, 3.17, 21.71], [-0.84, 5.97, 21.71], [1.52, 4.57, 21.66], [3.89, 3.18, 21.71], [3.91, 5.96, 21.7], [6.28, 4.57, 21.67], [1.49, 7.3, 21.7], [1.56, 1.84, 21.71], [-1.62, 4.96, 1.18], [-1.57, 2.22, 1.18], [0.72, 3.58, 1.18], [3.13, 4.96, 1.19], [3.18, 2.22, 1.18], [5.48, 3.58, 1.19], [0.78, 0.84, 1.18], [0.78, 6.35, 1.18], [-4.03, 3.58, 1.18], [-2.8, 2.9, 3.29], [-0.44, 1.51, 3.3], [-0.4, 4.3, 3.31], [1.95, 2.91, 3.3], [-2.84, 5.63, 3.3], [4.35, 4.3, 3.3], [-0.44, 7.02, 3.32], [1.9, 5.64, 3.31], [-5.14, 4.29, 3.3], [-0.43, 2.9, 5.42], [6.69, 4.29, 5.44], [1.92, 1.52, 5.39], [4.34, 2.9, 5.41], [-2.74, 4.28, 5.41], [-0.44, 5.63, 5.47], [1.94, 7.03, 5.43], [1.96, 4.32, 5.45], [4.28, 5.62, 5.44], [5.49, 4.92, 7.61], [-6.3, 3.71, 7.5], [0.76, 2.26, 7.53], [-4.0, 4.98, 7.52], [-1.61, 3.51, 7.59], [-1.69, 6.26, 7.52], [0.77, 4.99, 7.67], [3.08, 3.44, 7.51], [-3.9, 2.36, 7.54], [0.85, 0.94, 9.68], [3.13, 4.95, 9.35], [-3.9, 3.78, 9.68], [-1.64, 4.88, 9.73], [-1.5, 2.23, 9.78], [0.67, 3.44, 9.64], [5.05, 3.98, 10.76], [3.26, 2.18, 9.73], [-0.35, 6.99, 9.34], [3.91, 4.54, 12.91], [2.72, 5.23, 13.02], [2.74, 2.48, 12.94], [1.55, 3.17, 12.96], [1.54, 4.54, 12.96], [0.36, 5.23, 12.84], [0.37, 2.48, 12.92], [-0.82, 3.17, 12.86], [6.3, 4.54, 12.8], [5.1, 5.23, 12.86], [0.35, 6.6, 12.87], [-0.84, 7.29, 12.76], [-0.83, 4.54, 12.74], [-2.03, 5.22, 12.71], [-2.01, 2.49, 12.92], [-3.2, 3.17, 13.02], [-2.03, 6.6, 12.69], [3.92, 3.17, 12.82], [-3.2, 4.54, 12.92], [-4.39, 5.23, 12.99], [2.72, 6.6, 13.08], [1.53, 7.29, 13.04], [-5.58, 4.54, 13.01], [0.38, 1.11, 12.89], [1.91, 7.75, 10.55]], "top_of_the_easiest_route_A": [[5.09, 2.51, 19.55], [-1.91, 3.84, 19.6], [0.21, 5.31, 19.6], [2.7, 6.63, 19.55], [2.84, 3.84, 19.6], [4.98, 5.29, 19.6], [0.35, 2.51, 19.55], [7.57, 3.85, 19.59], [2.6, 1.17, 19.6], [5.11, 3.87, 16.16], [3.92, 3.18, 16.2], [3.93, 1.81, 16.22], [2.75, 1.12, 16.25], [2.74, 3.87, 16.24], [1.55, 3.18, 16.24], [1.56, 1.81, 16.23], [0.37, 1.12, 16.19], [7.48, 3.87, 16.18], [6.3, 3.18, 16.14], [1.54, 5.94, 16.24], [0.35, 5.25, 16.19], [0.36, 3.87, 16.21], [-0.83, 3.18, 16.19], [-0.82, 1.81, 16.18], [5.1, 5.25, 16.18], [-0.84, 5.93, 16.16], [-2.02, 5.25, 16.19], [-2.02, 3.87, 16.21], [-3.2, 3.18, 16.25], [3.91, 5.93, 16.24], [2.73, 5.25, 16.25], [-4.39, 3.87, 16.27], [1.53, 7.31, 16.24], [-3.23, 4.57, 21.66], [-0.86, 3.17, 21.71], [-0.85, 5.96, 21.71], [1.52, 4.57, 21.66], [3.88, 3.17, 21.71], [3.9, 5.96, 21.7], [6.27, 4.57, 21.67], [1.49, 7.3, 21.7], [1.55, 1.84, 21.71], [-1.64, 4.96, 1.18], [-1.59, 2.21, 1.18], [0.7, 3.58, 1.18], [3.11, 4.96, 1.18], [3.16, 2.22, 1.18], [5.46, 3.58, 1.19], [0.76, 0.83, 1.18], [0.76, 6.34, 1.18], [-4.04, 3.58, 1.18], [-2.82, 2.89, 3.3], [-0.46, 1.5, 3.3], [-0.42, 4.3, 3.3], [1.93, 2.91, 3.3], [-2.87, 5.62, 3.3], [4.33, 4.29, 3.3], [-0.47, 7.02, 3.31], [1.88, 5.64, 3.31], [-5.16, 4.29, 3.3], [-0.47, 2.9, 5.41], [6.65, 4.29, 5.44], [1.88, 1.51, 5.4], [4.3, 2.9, 5.41], [-2.78, 4.28, 5.41], [-0.48, 5.62, 5.46], [1.9, 7.03, 5.44], [1.94, 4.32, 5.44], [4.24, 5.62, 5.44], [5.44, 4.92, 7.61], [-6.37, 3.73, 7.5], [0.72, 2.27, 7.53], [-4.0, 4.97, 7.52], [-1.66, 3.51, 7.57], [-1.71, 6.27, 7.51], [0.74, 5.0, 7.66], [3.04, 3.41, 7.49], [-3.94, 2.37, 7.57], [0.67, 0.99, 9.72], [3.07, 4.89, 9.32], [-4.34, 3.88, 9.72], [-1.72, 4.89, 9.68], [-1.53, 2.28, 9.76], [0.66, 3.48, 9.62], [5.01, 3.99, 10.75], [3.15, 2.19, 9.76], [-0.35, 6.95, 9.37], [3.9, 4.54, 12.93], [2.71, 5.23, 13.05], [2.73, 2.47, 12.95], [1.54, 3.16, 12.95], [1.53, 4.54, 12.97], [0.35, 5.22, 12.84], [0.36, 2.47, 12.88], [-0.83, 3.16, 12.88], [6.29, 4.54, 12.74], [5.09, 5.23, 12.86], [0.35, 6.59, 12.85], [-0.85, 7.28, 12.73], [-0.84, 4.53, 12.78], [-2.04, 5.21, 12.76], [-2.02, 2.48, 12.96], [-3.2, 3.16, 13.09], [-2.04, 6.59, 12.7], [3.91, 3.16, 12.83], [-3.21, 4.53, 12.99], [-4.4, 5.22, 13.01], [2.71, 6.6, 13.13], [1.52, 7.28, 13.02], [-5.59, 4.53, 12.97], [0.38, 1.1, 12.83], [3.4, 7.25, 10.82]]}, "run_times": ["r²SCAN+rVV10 stresses of the perfect crystal, for its lattice, in the DFT code (6 atoms): 131 s on 16 vCPUs (AMD EPYC).", "search for forms and paths on the learned potential PET-MAD (112 atoms): 3,324 s on 16 vCPUs (Intel Xeon).", "r²SCAN+rVV10 relaxations of forms, paths and saddles in the DFT code, 13 runs (112 atoms): 12 to 88 s each on one H100.", "force constants on the learned potential PET-MAD, from which DFT's optimiser starts, 6 runs (112 atoms): 34 to 95 s each on 8 vCPUs (AMD EPYC, Intel Xeon).", "search for forms and paths on the learned potential PET-MAD, 17 runs (97 to 112 atoms): 3 to 1,857 s each on 8 vCPUs (AMD EPYC, Intel Xeon).", "r²SCAN+rVV10 single point, with a search for lower electronic states, in the DFT code, 15 runs (96 to 112 atoms): 410 to 1,002 s each on 8 vCPUs (AMD EPYC, AMD EPYC 9755).", "rev-vdW-DF2 stresses of the perfect crystal, for its lattice, in the DFT code (6 atoms): 64 s on 16 vCPUs (AMD EPYC).", "rev-vdW-DF2 single point, with a search for lower electronic states, in the DFT code, 6 runs (96 to 112 atoms): 345 to 476 s each on 8 vCPUs (AMD EPYC 9755, Intel Xeon).", "RPBE+D4 stresses of the perfect crystal, for its lattice, in the DFT code (6 atoms): 67 s on 16 vCPUs (AMD EPYC).", "RPBE+D4 single point, with a search for lower electronic states, in the DFT code, 6 runs (96 to 112 atoms): 275 to 399 s each on 8 vCPUs (AMD EPYC 9755, Intel Xeon).", "r²SCAN+rVV10 relaxations of forms, paths and saddles in the DFT code, 8 runs (97 atoms): 137 to 1,177 s each on 8 vCPUs (AMD EPYC 9755)."]}